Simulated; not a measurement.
{"series": "Light impurities in Ni₂Al₃, at Ni vacancies", "what_changes": "the guest", "about": "These values are gathered from the members' own records, and the series may have further members that aren't given here. A pair of members is compared in the methods that have both. The methods disagree on it if two put it in opposite orders, each by more than any stated margin, and it's otherwise too close to tell if one is within that margin. Signs are counted likewise. A percentage is null where the mean size is within the margin. Agreement between methods doesn't show that they're right.", "quantities": [{"quantity": "the static solution energy from the guest's element, with the removed atom going to its own pure element, in eV", "methods_and_checks": ["Calculated in VASP, in an ideal crystal, at r²SCAN's structures, which began from learned potentials' searches. The other methods are single points. We found no sound measurement for this sort of guest and host, so these values are unchecked."], "members": [{"member": "H", "note": "The guest's element is taken as H₂ gas.", "r²SCAN": 2.2, "r²SCAN+rVV10": 2.18, "PBEsol": 2.05, "RPBE": 2.16}, {"member": "He", "note": "The guest's element is taken as He gas. The guest is hardly bound, or repelled, at the places tried near that vacancy, and one further off may bind it more.", "r²SCAN": 3.85, "r²SCAN+rVV10": 3.83, "PBEsol": 3.57, "RPBE": 3.63}, {"member": "B", "note": "The guest's element is taken as α-rhombohedral B. In the lowest interstitial at least one of the host's atoms has left its own site, which may take a high barrier. The values assume that such an atom stays near, though it may go off altogether and leave the guest with a vacancy. By the quicker settings, the guest in the undisturbed crystal lies about 0.5 eV higher, and would have a higher solution energy, a stronger binding to vacancies and perhaps a lower barrier, by up to that much. Its own record lists a doubt.", "r²SCAN": 2.52, "r²SCAN+rVV10": 2.48, "PBEsol": 2.5, "RPBE": 2.52}, {"member": "C", "note": "The guest's element is taken as diamond, which is not its standard state.", "r²SCAN": 3.93, "r²SCAN+rVV10": 3.93, "PBEsol": 3.9, "RPBE": 3.69}, {"member": "N", "note": "The guest's element is taken as N₂ gas. In the lowest interstitial at least one of the host's atoms has left its own site, which may take a high barrier. The values assume that such an atom stays near, though it may go off altogether and leave the guest with a vacancy. By the quicker settings, the guest in the undisturbed crystal lies about 0.1 eV higher, and would have a higher solution energy, a stronger binding to vacancies and perhaps a lower barrier, by up to that much. Its own record lists a doubt.", "r²SCAN": 1.56, "r²SCAN+rVV10": 1.45, "PBEsol": 1.49, "RPBE": 1.88}, {"member": "O", "note": "The guest's element is taken as O₂ gas.", "r²SCAN": -1.55, "r²SCAN+rVV10": -1.64, "PBEsol": -1.44, "RPBE": -1.08}, {"member": "F", "note": "The guest's element is taken as F₂ gas.", "r²SCAN": -1.53, "r²SCAN+rVV10": -1.58, "PBEsol": -1.28, "RPBE": -1.13}, {"member": "P", "note": "The guest's element is taken as P₂ gas, which is not its standard state.", "r²SCAN": 1.08, "r²SCAN+rVV10": 0.87, "PBEsol": 0.74, "RPBE": 1.31}, {"member": "S", "note": "The guest's element is taken as S₂ gas, which is not its standard state. In the lowest interstitial at least one of the host's atoms has left its own site, which may take a high barrier. The values assume that such an atom stays near, though it may go off altogether and leave the guest with a vacancy. By the quicker settings, the guest in the undisturbed crystal lies about 0.5 eV higher, and would have a higher solution energy, a stronger binding to vacancies and perhaps a lower barrier, by up to that much. Its own record lists a doubt.", "r²SCAN": 1.47, "r²SCAN+rVV10": 1.29, "PBEsol": 1.09, "RPBE": 1.5}, {"member": "Cl", "note": "The guest's element is taken as Cl₂ gas. In the lowest interstitial at least one of the host's atoms has left its own site, which may take a high barrier. The values assume that such an atom stays near, though it may go off altogether and leave the guest with a vacancy. By the quicker settings, the guest in the undisturbed crystal lies about 1.2 eV higher, and would have a higher solution energy, a stronger binding to vacancies and perhaps a lower barrier, by up to that much. Its own record lists a doubt.", "r²SCAN": 2.64, "r²SCAN+rVV10": 2.48, "PBEsol": 2.41, "RPBE": 2.69}, {"member": "Ar", "note": "The guest's element is taken as Ar gas. That vacancy isn't a plain one: with the guest a host atom leaves its site.", "r²SCAN": 7.45, "r²SCAN+rVV10": 7.3, "PBEsol": 7.01, "RPBE": 7.11}, {"member": "Br", "note": "The guest's element is taken as Br₂ gas, which is not its standard state. In the lowest interstitial at least one of the host's atoms has left its own site, which may take a high barrier. The values assume that such an atom stays near, though it may go off altogether and leave the guest with a vacancy. Its own record lists a doubt.", "r²SCAN": 4.01, "r²SCAN+rVV10": 3.83, "PBEsol": 3.57, "RPBE": 3.89}, {"member": "I", "note": "The guest's element is taken as I₂ gas, which is not its standard state. In the lowest interstitial at least one of the host's atoms has left its own site, which may take a high barrier. The values assume that such an atom stays near, though it may go off altogether and leave the guest with a vacancy. By the quicker settings, the guest in the undisturbed crystal lies about 1.4 eV higher, and would have a higher solution energy, a stronger binding to vacancies and perhaps a lower barrier, by up to that much. That vacancy isn't a plain one: with the guest a host atom takes another element's site. Its own record lists a doubt.", "r²SCAN": 5.24, "r²SCAN+rVV10": 4.98, "PBEsol": 4.59, "RPBE": 5.07}], "agreement": {"margin": 0.03, "all methods": {"on_each_member's_sign": {"agree": 13, "disagree": 0}, "on_each_pair's_order": {"agree": 74, "disagree": 3, "too_close_to_tell": 1}}, "r²SCAN+rVV10 against r²SCAN": {"on_each_member's_sign": {"agree": 13, "disagree": 0}, "on_each_pair's_order": {"agree": 74, "disagree": 1, "too_close_to_tell": 3}, "mean_difference": -0.113, "mean_absolute_difference_as_percent_of_the_mean_size": 3.8, "mean_absolute_difference_in_changes_between_members_as_percent_of_their_mean_size": 3.4}, "PBEsol against r²SCAN": {"on_each_member's_sign": {"agree": 13, "disagree": 0}, "on_each_pair's_order": {"agree": 74, "disagree": 2, "too_close_to_tell": 2}, "mean_difference": -0.205, "mean_absolute_difference_as_percent_of_the_mean_size": 8.7, "mean_absolute_difference_in_changes_between_members_as_percent_of_their_mean_size": 10.3}, "RPBE against r²SCAN": {"on_each_member's_sign": {"agree": 13, "disagree": 0}, "on_each_pair's_order": {"agree": 77, "disagree": 0, "too_close_to_tell": 1}, "mean_difference": 0.0285, "mean_absolute_difference_as_percent_of_the_mean_size": 6.7, "mean_absolute_difference_in_changes_between_members_as_percent_of_their_mean_size": 10.6}}}, {"quantity": "the static binding energy of an interstitial guest to the vacancy, positive where they attract, in eV", "methods_and_checks": ["Calculated in VASP, in an ideal crystal, at r²SCAN's structures, which began from learned potentials' searches. The other methods are single points. We found no sound measurement for this sort of guest and host, so these values are unchecked."], "members": [{"member": "H", "r²SCAN": 0.32, "r²SCAN+rVV10": 0.31, "PBEsol": 0.22, "RPBE": 0.28}, {"member": "He", "note": "The guest is hardly bound, or repelled, at the places tried near that vacancy, and one further off may bind it more.", "r²SCAN": 0.01, "r²SCAN+rVV10": 0.0, "PBEsol": -0.01, "RPBE": 0.0}, {"member": "B", "note": "In the lowest interstitial at least one of the host's atoms has left its own site, which may take a high barrier. The values assume that such an atom stays near, though it may go off altogether and leave the guest with a vacancy. By the quicker settings, the guest in the undisturbed crystal lies about 0.5 eV higher, and would have a higher solution energy, a stronger binding to vacancies and perhaps a lower barrier, by up to that much. Its own record lists a doubt.", "r²SCAN": 1.34, "r²SCAN+rVV10": 1.32, "PBEsol": 1.19, "RPBE": 1.15}, {"member": "C", "r²SCAN": 1.11, "r²SCAN+rVV10": 1.14, "PBEsol": 1.04, "RPBE": 0.92}, {"member": "N", "note": "In the lowest interstitial at least one of the host's atoms has left its own site, which may take a high barrier. The values assume that such an atom stays near, though it may go off altogether and leave the guest with a vacancy. By the quicker settings, the guest in the undisturbed crystal lies about 0.1 eV higher, and would have a higher solution energy, a stronger binding to vacancies and perhaps a lower barrier, by up to that much. Its own record lists a doubt.", "r²SCAN": 1.25, "r²SCAN+rVV10": 1.23, "PBEsol": 1.14, "RPBE": 1.09}, {"member": "O", "r²SCAN": 1.11, "r²SCAN+rVV10": 1.09, "PBEsol": 0.97, "RPBE": 0.95}, {"member": "F", "r²SCAN": 1.07, "r²SCAN+rVV10": 1.05, "PBEsol": 0.94, "RPBE": 0.93}, {"member": "P", "r²SCAN": 0.99, "r²SCAN+rVV10": 0.95, "PBEsol": 0.81, "RPBE": 0.92}, {"member": "S", "note": "In the lowest interstitial at least one of the host's atoms has left its own site, which may take a high barrier. The values assume that such an atom stays near, though it may go off altogether and leave the guest with a vacancy. By the quicker settings, the guest in the undisturbed crystal lies about 0.5 eV higher, and would have a higher solution energy, a stronger binding to vacancies and perhaps a lower barrier, by up to that much. Its own record lists a doubt.", "r²SCAN": 1.41, "r²SCAN+rVV10": 1.39, "PBEsol": 1.25, "RPBE": 1.23}, {"member": "Cl", "note": "In the lowest interstitial at least one of the host's atoms has left its own site, which may take a high barrier. The values assume that such an atom stays near, though it may go off altogether and leave the guest with a vacancy. By the quicker settings, the guest in the undisturbed crystal lies about 1.2 eV higher, and would have a higher solution energy, a stronger binding to vacancies and perhaps a lower barrier, by up to that much. Its own record lists a doubt.", "r²SCAN": 1.5, "r²SCAN+rVV10": 1.47, "PBEsol": 1.31, "RPBE": 1.28}, {"member": "Ar", "note": "That vacancy isn't a plain one: with the guest a host atom leaves its site.", "r²SCAN": 1.47, "r²SCAN+rVV10": 1.45, "PBEsol": 1.26, "RPBE": 1.4}, {"member": "Br", "note": "In the lowest interstitial at least one of the host's atoms has left its own site, which may take a high barrier. The values assume that such an atom stays near, though it may go off altogether and leave the guest with a vacancy. Its own record lists a doubt.", "r²SCAN": 1.51, "r²SCAN+rVV10": 1.49, "PBEsol": 1.34, "RPBE": 1.31}, {"member": "I", "note": "In the lowest interstitial at least one of the host's atoms has left its own site, which may take a high barrier. The values assume that such an atom stays near, though it may go off altogether and leave the guest with a vacancy. By the quicker settings, the guest in the undisturbed crystal lies about 1.4 eV higher, and would have a higher solution energy, a stronger binding to vacancies and perhaps a lower barrier, by up to that much. That vacancy isn't a plain one: with the guest a host atom takes another element's site. Its own record lists a doubt.", "r²SCAN": 1.34, "r²SCAN+rVV10": 1.3, "PBEsol": 1.2, "RPBE": 1.24}], "agreement": {"margin": 0.03, "all methods": {"on_each_member's_sign": {"agree": 12, "disagree": 0, "too_close_to_tell": 1}, "on_each_pair's_order": {"agree": 66, "disagree": 2, "too_close_to_tell": 10}}, "r²SCAN+rVV10 against r²SCAN": {"on_each_member's_sign": {"agree": 12, "disagree": 0, "too_close_to_tell": 1}, "on_each_pair's_order": {"agree": 74, "disagree": 0, "too_close_to_tell": 4}, "mean_difference": -0.0185, "mean_absolute_difference_as_percent_of_the_mean_size": 2.1, "mean_absolute_difference_in_changes_between_members_as_percent_of_their_mean_size": 3.5}, "PBEsol against r²SCAN": {"on_each_member's_sign": {"agree": 12, "disagree": 0, "too_close_to_tell": 1}, "on_each_pair's_order": {"agree": 72, "disagree": 0, "too_close_to_tell": 6}, "mean_difference": -0.136, "mean_absolute_difference_as_percent_of_the_mean_size": 12.3, "mean_absolute_difference_in_changes_between_members_as_percent_of_their_mean_size": 12.5}, "RPBE against r²SCAN": {"on_each_member's_sign": {"agree": 12, "disagree": 0, "too_close_to_tell": 1}, "on_each_pair's_order": {"agree": 67, "disagree": 1, "too_close_to_tell": 10}, "mean_difference": -0.133, "mean_absolute_difference_as_percent_of_the_mean_size": 12.0, "mean_absolute_difference_in_changes_between_members_as_percent_of_their_mean_size": 16.6}}}]}